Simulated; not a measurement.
{"material": "amorphous Si₆₇La₁₄Sr₁₄Sc₅ oxynitride with 22% N", "family": "silicate, aluminate and oxynitride glasses", "design": {"Al": 0, "Mg": 0, "Sr": 14, "La": 14, "Y": 0, "Sc": 5, "Ta": 0, "Ti": 0, "nitrogen": 22}, "nominal_atomic_percent": {"Si": 25.87, "La": 5.41, "Sr": 5.41, "Sc": 1.93, "O": 47.88, "N": 13.51}, "method": "One small cell of this glass, which a learned potential quenched from the melt. r²SCAN in the DFT code relaxed the atoms without spin, in a cell whose volume the potential had set, and HSE06 was run on the result. A gap lies between a cell's highest filled and lowest empty levels at Γ, so tail and defect states count. The formation energy is from the elements' crystals and O₂ and N₂ molecules, with no correction. The quench is many orders of magnitude faster than any real melt's, and the glass has no hydrogen or pores, so a deposited film may be denser or lighter. This composition may crystallise, unmix or lose nitrogen when it is really melted.", "check_against_measurements": "None of these values has been checked against measurements.", "atoms_in_the_cell": {"La": 4, "N": 10, "O": 38, "Sc": 2, "Si": 20, "Sr": 4}, "shows_crystalline_order": false, "formation_energy_ev_per_atom": -2.683, "r2scan_gap_ev": 3.733, "hse06_gap_ev": 4.795, "relaxation": {"converged": true, "steps": 6, "energy_change_ev": -0.137, "largest_force_left_ev_per_angstrom": 0.061}, "structure_from_the_learned_potential": {"cubic_cell_side_angstrom": 10.292, "positions_angstrom": {"La": [[4.747, 4.465, 6.748], [9.973, 6.059, 7.932], [6.34, 4.79, 3.421], [3.099, 0.822, 8.644]], "N": [[2.67, 8.759, 8.169], [1.078, 1.948, 0.502], [7.581, 4.448, 1.045], [1.405, 6.948, 6.398], [3.279, 7.559, 0.493], [3.504, 6.061, 4.627], [3.47, 8.822, 5.413], [10.071, 0.766, 2.736], [1.101, 4.01, 8.891], [0.183, 4.522, 1.453]], "O": [[0.559, 1.179, 8.298], [8.836, 2.24, 9.604], [0.847, 5.237, 4.441], [5.811, 2.501, 2.962], [5.403, 0.818, 9.389], [2.318, 4.307, 6.354], [9.724, 10.166, 0.189], [5.407, 5.542, 9.97], [2.256, 1.717, 3.089], [8.437, 5.75, 3.113], [8.776, 3.225, 3.129], [5.258, 6.39, 2.105], [6.427, 5.75, 5.591], [4.109, 8.58, 2.862], [0.075, 2.008, 5.08], [6.211, 8.375, 5.295], [2.506, 1.563, 6.523], [5.875, 8.01, 0.077], [9.054, 8.532, 2.321], [0.971, 9.471, 5.867], [5.368, 0.363, 4.484], [2.652, 4.234, 0.508], [8.44, 7.253, 6.422], [5.26, 10.183, 7.058], [7.814, 1.28, 4.434], [3.132, 5.982, 8.693], [7.565, 0.224, 1.672], [5.845, 2.925, 5.441], [7.288, 9.303, 8.592], [1.945, 7.796, 3.091], [7.036, 3.989, 8.714], [2.105, 9.936, 1.43], [6.032, 7.247, 7.67], [3.817, 3.371, 8.584], [7.78, 6.536, 9.384], [7.322, 1.528, 7.664], [9.189, 3.555, 7.267], [0.863, 7.137, 9.444]], "Sc": [[0.873, 2.839, 6.985], [1.756, 0.751, 4.952]], "Si": [[5.035, 9.513, 5.597], [10.168, 1.247, 9.741], [7.013, 5.119, 9.961], [8.134, 2.832, 8.217], [9.079, 10.003, 1.72], [1.001, 3.703, 0.301], [1.32, 1.04, 1.956], [4.843, 6.798, 0.612], [2.086, 8.49, 6.582], [2.423, 7.441, 9.23], [2.781, 8.508, 1.828], [2.002, 5.67, 5.48], [9.26, 1.85, 3.874], [6.769, 7.823, 9.016], [8.951, 4.567, 2.089], [6.863, 7.151, 6.227], [3.339, 7.666, 4.106], [2.747, 4.447, 9.149], [6.224, 1.775, 4.356], [6.361, 0.326, 8.208]], "Sr": [[6.593, 2.088, 0.772], [2.35, 4.252, 2.921], [9.931, 7.365, 4.238], [6.6, 8.573, 2.677]]}}, "structure_relaxed_by_dft": {"cubic_cell_side_angstrom": 10.292, "positions_angstrom": {"La": [[4.753, 4.495, 6.744], [9.969, 6.069, 7.945], [6.39, 4.803, 3.437], [3.036, 0.825, 8.626]], "N": [[2.685, 8.756, 8.191], [1.09, 1.922, 0.484], [7.603, 4.463, 1.052], [1.426, 6.95, 6.429], [3.258, 7.514, 0.511], [3.488, 6.05, 4.63], [3.484, 8.815, 5.42], [10.061, 0.751, 2.73], [1.126, 4.006, 8.874], [0.209, 4.51, 1.434]], "O": [[0.534, 1.183, 8.272], [8.832, 2.239, 9.617], [0.824, 5.232, 4.493], [5.838, 2.512, 2.963], [5.356, 0.786, 9.404], [2.347, 4.311, 6.364], [9.722, 10.161, 0.185], [5.414, 5.533, 9.981], [2.253, 1.692, 3.084], [8.487, 5.746, 3.127], [8.778, 3.224, 3.11], [5.302, 6.402, 2.103], [6.42, 5.78, 5.576], [4.108, 8.551, 2.863], [0.092, 2.034, 5.053], [6.235, 8.397, 5.273], [2.481, 1.589, 6.504], [5.833, 8.011, 0.043], [9.028, 8.538, 2.32], [1.008, 9.472, 5.866], [5.366, 0.381, 4.488], [2.68, 4.196, 0.509], [8.44, 7.283, 6.417], [5.269, 10.18, 7.05], [7.818, 1.301, 4.434], [3.152, 5.964, 8.692], [7.542, 0.24, 1.643], [5.837, 2.932, 5.439], [7.269, 9.313, 8.614], [1.934, 7.792, 3.129], [7.061, 4.005, 8.722], [2.084, 9.895, 1.447], [6.007, 7.266, 7.646], [3.858, 3.377, 8.574], [7.765, 6.559, 9.378], [7.281, 1.54, 7.701], [9.174, 3.525, 7.249], [0.871, 7.121, 9.451]], "Sc": [[0.853, 2.849, 6.965], [1.723, 0.748, 4.945]], "Si": [[5.044, 9.516, 5.586], [10.16, 1.238, 9.727], [7.026, 5.131, 9.97], [8.137, 2.828, 8.229], [9.058, 10.005, 1.71], [1.03, 3.687, 0.286], [1.312, 1.027, 1.96], [4.846, 6.787, 0.622], [2.103, 8.492, 6.602], [2.427, 7.42, 9.218], [2.77, 8.479, 1.852], [2.002, 5.669, 5.499], [9.264, 1.86, 3.86], [6.743, 7.826, 8.995], [8.986, 4.568, 2.087], [6.867, 7.173, 6.22], [3.338, 7.657, 4.119], [2.776, 4.427, 9.15], [6.228, 1.786, 4.354], [6.33, 0.323, 8.229]], "Sr": [[6.55, 2.112, 0.762], [2.298, 4.247, 2.946], [9.947, 7.388, 4.262], [6.623, 8.58, 2.632]]}}, "run_times": ["a learned potential's quench at 7 K/ps in LAMMPS, 4 melts to a run, 4 runs (399 to 401 atoms): 3,653 to 4,349 s each on 4 vCPUs (AMD EPYC).", "a learned potential's quench of 6 small cells in LAMMPS (80 atoms): 192 s on 4 vCPUs (AMD EPYC).", "r²SCAN relaxation, 6 runs (78 to 83 atoms): 40 to 117 s each on 16 vCPUs (Intel Xeon).", "r²SCAN single point, 6 runs (78 to 83 atoms): 7 to 28 s each on 16 vCPUs (Intel Xeon).", "HSE06 single point, 6 runs (78 to 83 atoms): 16 to 42 s each on 16 vCPUs (AMD EPYC, Intel Xeon)."]}